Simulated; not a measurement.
{"material": "amorphous Si₅₃Sc₂₇Al₂₀ oxide", "family": "silicate, aluminate and oxynitride glasses", "design": {"Al": 20, "Mg": 0, "Sr": 0, "La": 0, "Y": 0, "Sc": 27, "Ta": 0, "Ti": 0, "nitrogen": 0}, "nominal_atomic_percent": {"Si": 19.17, "Sc": 9.77, "Al": 7.23, "O": 63.83}, "method": "One small cell of this glass, which a learned potential quenched from the melt. r²SCAN in the DFT code relaxed the atoms without spin, in a cell whose volume the potential had set, and HSE06 was run on the result. A gap lies between a cell's highest filled and lowest empty levels at Γ, so tail and defect states count. The formation energy is from the elements' crystals and O₂ and N₂ molecules, with no correction. The quench is many orders of magnitude faster than any real melt's, and the glass has no hydrogen or pores, so a deposited film may be denser or lighter. This composition may crystallise or unmix when it is really melted.", "check_against_measurements": "None of these values has been checked against measurements.", "atoms_in_the_cell": {"Al": 6, "O": 53, "Sc": 8, "Si": 16}, "shows_crystalline_order": false, "formation_energy_ev_per_atom": -3.154, "r2scan_gap_ev": 4.528, "hse06_gap_ev": 5.963, "relaxation": {"converged": true, "steps": 6, "energy_change_ev": -0.114, "largest_force_left_ev_per_angstrom": 0.059}, "structure_from_the_learned_potential": {"cubic_cell_side_angstrom": 10.412, "positions_angstrom": {"Al": [[9.519, 7.328, 9.809], [4.017, 0.912, 0.32], [5.317, 8.262, 5.937], [9.037, 7.441, 2.227], [9.252, 1.18, 9.081], [7.059, 1.03, 1.411]], "O": [[8.011, 1.635, 5.061], [3.577, 6.235, 7.955], [2.748, 2.13, 0.448], [1.037, 8.787, 6.867], [8.552, 7.465, 8.345], [6.555, 10.09, 2.453], [4.341, 0.318, 9.187], [8.74, 5.875, 5.72], [8.174, 1.716, 2.59], [6.359, 9.032, 8.801], [5.248, 7.689, 2.653], [7.068, 4.201, 7.252], [8.072, 6.804, 3.452], [6.078, 5.066, 1.321], [0.239, 2.046, 9.607], [5.103, 2.919, 5.583], [9.379, 9.335, 5.472], [9.14, 9.267, 2.399], [4.039, 7.41, 5.146], [3.393, 10.111, 1.358], [0.494, 0.691, 1.279], [3.31, 5.064, 0.136], [2.423, 2.762, 4.939], [8.332, 6.745, 0.7], [10.321, 2.448, 4.046], [6.373, 9.048, 4.72], [2.589, 6.109, 2.726], [9.665, 4.322, 8.041], [5.531, 1.801, 0.905], [0.86, 0.837, 5.831], [10.09, 8.785, 0.102], [7.859, 4.465, 9.893], [8.235, 4.098, 3.835], [0.8, 3.498, 1.349], [8.043, 2.256, 8.413], [0.322, 6.024, 9.811], [1.88, 4.265, 8.594], [1.866, 8.706, 2.95], [9.656, 0.08, 7.841], [0.253, 6.755, 2.255], [0.835, 6.264, 7.269], [4.263, 8.999, 7.15], [8.452, 0.471, 0.264], [5.995, 0.5, 7.079], [3.677, 4.984, 5.382], [4.207, 3.82, 3.144], [4.166, 9.929, 3.756], [1.934, 0.816, 3.399], [6.209, 5.526, 4.781], [6.267, 7.142, 6.946], [4.624, 3.991, 8.443], [6.342, 6.525, 9.494], [1.114, 7.047, 4.833]], "Sc": [[2.541, 7.379, 6.558], [6.69, 2.194, 6.561], [4.536, 6.08, 3.651], [4.593, 3.726, 1.182], [8.063, 10.126, 4.131], [5.247, 5.121, 6.752], [1.455, 5.294, 1.13], [9.93, 7.314, 6.14]], "Si": [[0.059, 10.044, 6.549], [0.566, 5.164, 8.391], [6.902, 7.574, 8.384], [5.502, 9.128, 3.264], [8.156, 3.884, 8.41], [7.803, 5.568, 4.461], [8.711, 2.573, 3.868], [1.279, 1.72, 4.544], [3.386, 4.898, 8.891], [2.814, 10.005, 2.832], [1.085, 2.101, 0.561], [5.187, 9.98, 8.092], [7.084, 5.676, 0.248], [3.847, 3.502, 4.734], [1.497, 7.184, 3.289], [9.717, 10.04, 1.034]]}}, "structure_relaxed_by_dft": {"cubic_cell_side_angstrom": 10.412, "positions_angstrom": {"Al": [[9.521, 7.338, 9.806], [4.004, 0.895, 0.319], [5.323, 8.3, 5.941], [9.029, 7.435, 2.218], [9.237, 1.195, 9.076], [7.047, 1.019, 1.415]], "O": [[8.04, 1.617, 5.068], [3.564, 6.248, 7.963], [2.749, 2.12, 0.444], [1.037, 8.835, 6.877], [8.535, 7.484, 8.37], [6.551, 10.063, 2.435], [4.338, 0.362, 9.165], [8.712, 5.906, 5.749], [8.148, 1.72, 2.597], [6.345, 9.048, 8.842], [5.232, 7.662, 2.669], [7.061, 4.185, 7.212], [8.081, 6.784, 3.442], [6.119, 5.011, 1.293], [0.232, 2.043, 9.605], [5.11, 2.805, 5.495], [9.366, 9.344, 5.485], [9.143, 9.27, 2.411], [4.041, 7.404, 5.191], [3.431, 10.093, 1.375], [0.489, 0.708, 1.293], [3.333, 5.024, 0.142], [2.407, 2.774, 4.919], [8.324, 6.758, 0.691], [10.32, 2.415, 3.972], [6.38, 9.043, 4.699], [2.572, 6.083, 2.743], [9.671, 4.313, 7.983], [5.521, 1.796, 0.905], [0.805, 0.882, 5.847], [10.1, 8.791, 0.114], [7.887, 4.497, 9.843], [8.233, 4.093, 3.881], [0.822, 3.52, 1.322], [8.027, 2.269, 8.416], [0.299, 6.011, 9.805], [1.88, 4.285, 8.607], [1.905, 8.677, 2.948], [9.619, 0.069, 7.854], [0.248, 6.763, 2.25], [0.836, 6.31, 7.29], [4.265, 9.03, 7.149], [8.452, 0.47, 0.272], [6.053, 0.463, 7.075], [3.724, 4.935, 5.403], [4.199, 3.812, 3.131], [4.179, 9.896, 3.781], [1.955, 0.782, 3.431], [6.204, 5.537, 4.782], [6.267, 7.187, 6.968], [4.629, 4.014, 8.416], [6.314, 6.524, 9.492], [1.107, 7.06, 4.832]], "Sc": [[2.549, 7.449, 6.618], [6.654, 2.184, 6.535], [4.514, 6.082, 3.688], [4.62, 3.701, 1.193], [8.064, 10.131, 4.153], [5.255, 5.18, 6.772], [1.477, 5.299, 1.106], [9.941, 7.31, 6.112]], "Si": [[0.04, 10.066, 6.564], [0.56, 5.167, 8.372], [6.893, 7.596, 8.411], [5.501, 9.107, 3.249], [8.157, 3.892, 8.365], [7.796, 5.576, 4.484], [8.71, 2.568, 3.871], [1.265, 1.713, 4.543], [3.388, 4.9, 8.888], [2.839, 9.982, 2.846], [1.096, 2.11, 0.548], [5.191, 9.992, 8.103], [7.091, 5.673, 0.217], [3.854, 3.467, 4.726], [1.488, 7.167, 3.283], [9.724, 10.045, 1.049]]}}, "run_times": ["a learned potential's quench at 7 K/ps in LAMMPS, 4 melts to a run, 4 runs (398 to 401 atoms): 4,058 to 4,249 s each on 4 vCPUs (AMD EPYC).", "a learned potential's quench of 6 small cells in LAMMPS (80 atoms): 192 s on 4 vCPUs (AMD EPYC).", "r²SCAN relaxation, 6 runs (80 to 83 atoms): 35 to 59 s each on 16 vCPUs (AMD EPYC).", "r²SCAN single point, 6 runs (80 to 83 atoms): 6 to 14 s each on 16 vCPUs (AMD EPYC).", "HSE06 single point, 6 runs (80 to 83 atoms): 14 to 25 s each on 16 vCPUs (AMD EPYC)."]}